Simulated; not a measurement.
{"formula": "BaAcF5", "space_group": "C2/c", "property": "effective masses", "method": {"name": "r²SCAN without spin–orbit coupling or phonons, as the bare bands' conductivity masses, averaged over each edge's carriers at 300 K", "program": "The DFT code and BoltzTraP2 26.3.1"}, "notes": ["A carrier's mass is the harmonic mean over directions.", "The distance to the next band is the least at one k-point, among the states within 0.1 eV of the edge.", "Spin–orbit coupling on its heavy atoms can change the masses markedly.", "Values are capped at 50 mₑ. A heavier mass is only rough, and the interpolation's noise can make it far too light.", "Coordinates of k are in the reciprocal axes of the conventional cell.", "The remaining notes are on the crystal's structure and ground state.", "The gap of a halide in r²SCAN is typically 25 to 35% too narrow, by our tests.", "With spin–orbit coupling a gap in r²SCAN is usually too narrow, so it needn't be nearer the real one than the gap without."], "caution": "Some of these results are doubtful; see the notes after them.", "values": {"electron_mass_mₑ": 0.58, "electron_masses_by_direction_mₑ": {"along [10−1]": 0.54, "along b": 0.59, "at 17° from [101]": 0.61}, "electron_density_of_states_mass_mₑ": 0.56, "effective_density_of_conduction_states_at_300_K_per_cm3": 1.1e+19, "conduction_bottom_at": "Γ", "distance_to_the_next_conduction_band_eV": 0.78, "hole_mass_mₑ": 3.1, "hole_masses_by_direction_mₑ": {"at 18° from the normal to the bc plane": 1.6, "at 18° from c": 3.1, "along b": "over 50"}, "hole_density_of_states_mass_mₑ": 4.0, "effective_density_of_valence_states_at_300_K_per_cm3": 2e+20, "valence_top_at": "zone-boundary point k = (0, 1, 0)", "distance_to_the_next_valence_band_eV": 0.09}, "structure": {"cell": {"a": 4.582, "b": 17.1, "c": 6.228, "beta": 92.52}, "sites": [["Ba", "4e", 0, 0.1804, 0.25], ["Ac", "4e", 0, 0.4232, 0.25], ["F", "4e", 0, 0.8679, 0.25], ["F", "8f", 0.0081, 0.3085, 0.9958], ["F", "8f", 0.2398, 0.4576, 0.6061]], "relaxed_in": "r²SCAN", "starting_structure": "a guess, made by putting other elements into another crystal's structure, and relaxing or resizing it with learned potentials"}, "ground_state": {"method": "r²SCAN", "program": "dft", "energy_above_hull_meV_per_atom": 55, "magnetic_order": "none"}, "notes_on_the_results": {"notes": ["Holes, whose edge lies at the zone-boundary point k = (0, 1, 0): 1.58 mₑ at 18° from the normal to the bc plane, 3.08 at 18° from c and 82 along b, with a harmonic mean of 3.09. Their density-of-states mass, with all bands and valleys, is 4.03 mₑ. At the edge's own wavevector, the next band lies 0.21 eV lower. Among the states within 0.1 eV of the edge, that vertical distance falls to about 0.09 eV."], "on_the_method": {"known_error": "We have no test on bands as narrow as its holes', whose masses depend strongly on the functional, and whose real carriers often hop as small polarons, while in our tests the electrons' masses of 12 semiconductors were 8% off HSE06's."}}, "run_times": {"this_property": ["r²SCAN single point with band energies, 5 runs (14 atoms, 40 k-points): from 10 s (bands at 192 k-points) to 51 s (bands at 320 k-points) on 16 vCPUs, summing to 2.4 min.", "BoltzTraP2, band interpolation and Boltzmann transport (14 atoms, 9 bands, 488 irreducible k-points): 7 s on 4 vCPUs (AMD EPYC).", "Together these used 38 vCPU-minutes."]}}